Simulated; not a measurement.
{"reaction": "Ru(acac)2(CO)2 + H2O2 → Ru(acac)(OOH)(CO)2 + Hacac", "what": "Protolysis in the gas: the OOH of H2O2 takes the place of acac on Ru, and that leaves with its H.", "abbreviations": {"Hacac": "acetylacetone (enol), C5H8O2", "acac": "acetylacetonate, C5H7O2"}, "about": "One reaction of two uncharged molecules in the gas. The first is a precursor for atomic layer or chemical vapour deposition, a fragment of one or the product of its earlier exchanges, and the other a co-reactant, etchant, by-product or radical that it may meet. Such reactions run where doses overlap, and are only analogues of those on a surface. The reaction was listed by rule, so the same pair may react faster in another way, and its molecules may never have been made. Each is taken as a monomer, though some, such as BH3 and many of Al's, dimerise. Formulas show which atoms are joined, and no multiple bonds.", "method": {"program": "PySCF 2.15.1, in Gaussian basis sets with density fitting. Elements beyond Kr have scalar-relativistic core potentials, and lighter ones no relativity.", "search": "The learned potential OrbMol-v2 searched each molecule's shapes, conformers and spins. It sought the path from random guesses with the bonds half made, and by drawing the free molecules together, and followed each saddle down on both sides. Isomers of one complex are taken to interconvert freely.", "structures": "The lowest few forms of each molecule and the lowest path's saddles were relaxed in ωB97X-D3(BJ), in def2-TZVP with def2-SVP on C and H. So were that path's intermediates, and the reactants' complex and the deepest one where the potential binds them by over 34 kJ/mol, in one whole spin. That functional also gave the harmonic vibrations (by finite differences), the dipoles, the Mayer bond orders and the Hirshfeld charges, whose free atoms are spherical, spin-restricted Hartree–Fock ones.", "energies": "Single points on those structures in def2-TZVPD, with no counterpoise correction. ωB97M-V is the main method, and each molecule has the spin that is lowest in it. Open shells are unrestricted, and so is a singlet saddle, pair's complex or molecule with a partly filled d shell, where ωB97X-D3(BJ) finds that lower. Those states were tested for stability only in that functional, from which the others start. The d⁰ molecules of Cr, Ru and Os were tested too, unless a doubt says otherwise, but are taken as open shells only where all four functionals prefer that by 8 kJ/mol or more, since exact exchange favours it. Other singlet molecules are restricted and untested. r²SCAN has no exact exchange, and usually puts barriers too low. Spin–orbit coupling is left out, but for the levels of free O, OH and halogen atoms, which are from separate first-order PBE0 runs in our DFT code.", "thermal_terms": "Ideal gases at 1 bar, of rigid rotors with unscaled harmonic vibrations, each in one conformer. The entropy of modes under about 100 cm⁻¹ is damped by Grimme's formula. All the methods share these terms.", "rates": "Transition-state theory from the free reactants over each saddle, with Eckart's tunnelling. That is in series with their meeting, as hard spheres 5 Å across, and with the products' parting, by detailed balance with such a meeting (or for a single product, with its falling apart at kT/h). They're forward rates, in the limit of high pressure, with any complex in a steady state. An error of 10 kJ/mol changes one eightfold at 300 °C. The shared entropies' error can be tenfold too, and isn't in the spread."}, "known_errors": ["Against measurements on small molecules, ωB97M-V missed three of our five marks. Its reaction enthalpies are off by 7 kJ/mol on average (8%) in 27 cases with no transition metal, which passed, and by 20 (24%) in 14 with one, which missed. Its 16 rates of abstraction are off threefold on average, which passed. Its 12 other rates are off twentyfold, and their changes between like cases by 106%, which missed. The worst are its only two of transition metals: Ti(NMe2)4 with NH3 is ten million times too slow, for no known reason, and Fe(CO)4 with H2, which changes spin, 20,000 times too fast. Its 20 activation energies are off by 7 kJ/mol (42%), which missed. In that order CCSD(T), which lacks that Ti case, is off by 6%, 16%, elevenfold, eightfold and 21%. Four more cases have no calculated rate. Nearly all the rates are of silanes and germanes, and none is of Mo, W, Ru, Rh or Ir, nor of an exchange between centres, a silylation, an addition to an oxo or a transfer of O.", "In 47 random cases with a rate, most of them small, a separate search from other random starts gave one over ten times higher in 1 (2%), by 300,000 times, and over ten times lower in 2.", "DFT refines only the potential's lowest saddle for a stage, unless that fails. "], "molecules": {"Ru(acac)2(CO)2": {"spin": "singlet", "reacting_bonds": ["Ru–O 2.05 Å, order 0.52; summed over that group's 2 donor atoms, 0.96"], "charges_e": ["Ru +0.45"], "dipole_D": 2.99, "symmetry_number": 2}, "H2O2": {"spin": "singlet", "reacting_bonds": ["H–O 0.97 Å, order 0.98"], "dipole_D": 1.85, "symmetry_number": 2}, "Ru(acac)(OOH)(CO)2": {"spin": "singlet", "reacting_bonds": ["Ru–O 1.99 Å, order 0.66; summed over that group's 2 donor atoms, 1.00"], "charges_e": ["Ru +0.43"], "dipole_D": 4.86, "symmetry_number": 1}, "Hacac": {"spin": "singlet", "reacting_bonds": ["H–O 1.01 Å, order 0.86"], "dipole_D": 3.23, "symmetry_number": 1}}, "reaction_enthalpy_at_298_K_kJ_mol": {"ωB97M-V": 89.3, "PW6B95-D3(BJ)": 82.2, "PBE0-D3(BJ)": 81.9, "r²SCAN-D4": 75.4, "range": "13.9 kJ/mol, 17% of their mean size", "signs": "agree"}, "of_which_zero_point_kJ_mol": 1.7, "reaction_entropy_at_298_K_J_mol_K": 27.9, "ωB97M-V_reaction_free_energy_at_1_bar_kJ_mol": {"100 °C": 78.3, "200 °C": 74.6, "300 °C": 70.9, "400 °C": 67.0}, "paths": [{"whole_spin": "singlet", "tries": 280, "path": "The lowest that one search found. A lower one may exist.", "another_search": "Those tries were in two searches, and the other's path is 4.8 powers of ten slower at 300 °C in ωB97M-V.", "stages": [{"saddle_between": "the reactants' complex and the products' complex, by descents on the potential, whose saddle is like this one", "imaginary_mode_cm-1": "111i", "enthalpy_over_the_free_reactants_at_298_K_kJ_mol": {"ωB97M-V": 23.4, "PW6B95-D3(BJ)": 28.6, "PBE0-D3(BJ)": 20.9, "r²SCAN-D4": 10.0, "range": "18.6 kJ/mol, 90% of their mean size", "signs": "agree"}, "of_which_zero_point_kJ_mol": -4.5, "entropy_at_298_K_J_mol_K": -165.5, "parting": ["Ru–O 2.06 Å, order 0.46", "H–O 1.35 Å, order 0.32"], "forming": ["Ru–O 2.07 Å, order 0.46; summed over that group's 2 donor atoms, 0.52", "H–O 1.11 Å, order 0.68"], "charge_on_the_first_reactants_atoms_e": 0.09, "structure_Å": "Ru 0.00 0.00 0.00; C 3.41 -1.20 -2.35; H 3.98 -1.73 -1.57; H 3.84 -0.20 -2.45; H 3.51 -1.74 -3.30; C 1.96 -1.08 -1.91; O 1.81 -0.42 -0.83; C 0.96 -1.69 -2.68; H 1.28 -2.21 -3.58; C -0.42 -1.66 -2.42; C -1.37 -2.34 -3.38; H -0.84 -2.85 -4.20; H -1.99 -3.06 -2.83; H -2.04 -1.58 -3.80; O -0.98 -1.11 -1.43; C -2.16 1.18 2.74; H -1.24 1.68 3.07; H -2.99 1.57 3.34; H -2.06 0.10 2.91; C -2.37 1.45 1.27; O -1.91 0.65 0.41; C -3.09 2.60 0.86; H -3.67 3.15 1.61; C -3.09 3.11 -0.45; C -4.02 4.24 -0.80; H -4.65 3.92 -1.64; H -3.43 5.10 -1.14; H -4.66 4.54 0.05; O -2.35 2.73 -1.43; C 0.87 1.10 1.25; O 1.43 1.76 2.00; C 0.08 -1.47 1.17; O 0.11 -2.36 1.88; O 0.67 2.60 -1.21; H 1.22 2.51 -2.00; O -0.24 1.51 -1.39; H -1.45 2.10 -1.31"}], "lowest_complexes_found": [{"what": "the reactants' complex", "enthalpy_over_the_free_reactants_at_298_K_kJ_mol": {"ωB97M-V": -44.5, "PW6B95-D3(BJ)": -38.5, "PBE0-D3(BJ)": -40.9, "r²SCAN-D4": -42.5, "range": "6.0 kJ/mol, 14% of their mean size", "signs": "agree"}, "entropy_at_298_K_J_mol_K": -161.1, "parting": ["Ru–O 2.05 Å, order 0.53; summed over that group's 2 donor atoms, 0.90", "H–O 0.98 Å, order 0.95"], "forming": ["Ru–O 3.79 Å, order 0.00", "H–O 1.85 Å, order 0.04"], "charge_on_the_first_reactants_atoms_e": 0.13}]}], "rates": {"°C": [100, 200, 300, 400], "log10_rate_constant_cm3_per_molecule_and_s": {"ωB97M-V": [-20.5, -18.0, -17.0, -16.5], "PW6B95-D3(BJ)": [-19.7, -18.1, -17.4, -16.9], "PBE0-D3(BJ)": [-19.5, -17.4, -16.7, -16.3], "r²SCAN-D4": [-18.6, -16.5, -15.7, -15.4], "range": [1.9, 1.6, 1.7, 1.5]}, "ωB97M-V_log10_chance_per_collision": [-11.1, -8.6, -7.7, -7.2], "ωB97M-V_limited_at_300_°C_by": "a saddle", "ωB97M-V_tunnelling_factor_at_the_highest_saddle": [1.0, 1.0, 1.0, 1.0]}, "doubts": ["Some of these results are doubtful; see the notes after them."], "notes_on_the_results": {"doubts": ["On the potential the singlet saddle's descent towards the reactants stops in a strained form, about 21 kJ/mol over them. The way between the two wasn't sought, so the barrier may be higher."]}, "run_times": ["search over shapes, conformers and spins, with the learned potential OrbMol-v2 (33 atoms): 311 s on 16 vCPUs (AMD EPYC).", "ωB97X-D3(BJ) relaxations and vibrations, and single points in four functionals, in PySCF (33 atoms): 7,561 s on 32 vCPUs (AMD EPYC).", "search over shapes, conformers and spins, with the learned potential OrbMol-v2, 3 runs (4 to 22 atoms): 14 to 123 s each on 4 vCPUs (AMD EPYC, Intel Xeon).", "ωB97X-D3(BJ) relaxations and vibrations, and single points in four functionals, in PySCF (4 atoms): 23 s on 4 vCPUs (AMD EPYC).", "ωB97X-D3(BJ) relaxations and vibrations, and single points in four functionals, in PySCF (22 atoms): 5,203 s on 16 vCPUs (AMD EPYC).", "ωB97X-D3(BJ) relaxations and vibrations, and single points in four functionals, in PySCF (15 atoms): 399 s on 8 vCPUs (AMD EPYC).", "search for a reaction's path, with the learned potential OrbMol-v2, 3 runs (37 atoms): 1,761 to 3,990 s each on 16 vCPUs (AMD EPYC, Intel Xeon).", "ωB97X-D3(BJ) saddle search and vibrations, and single points in four functionals, in PySCF, 2 runs (37 atoms): 8,829 to 15,999 s each on 32 vCPUs (AMD EPYC).", "ωB97X-D3(BJ) relaxation of a complex, its vibrations, and single points in four functionals, in PySCF, 2 runs (37 atoms): 11,348 to 21,641 s each on 32 vCPUs (AMD EPYC)."]}